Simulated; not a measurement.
{"material": "P2₁3 OsSi(110) on Fm-3m Na₂Se(110)", "family": "junctions of semiconductors and insulators", "design": {"substrate": "Na2Se", "film": "OsSi", "fit": 1}, "method": "One abrupt interface between two stoichiometric slabs in vacuum, at 0 K, with the film strained to the substrate. Indices are on the axes of each space group's standard setting. Each crystal was relaxed beforehand in r²SCAN+rVV10 in VASP. The learned potential PET-MAD ranked its faces and endings, and with D3 chose the arrangement, and but for magnetic metals and some other magnets set the film's thinning and inner displacements and each slab's far face, which DFT holds as they are. r²SCAN+rVV10 in our DFT code (PAW, 480 eV, dipole correction) relaxed up to 6 Å on each side of the interface, and the same atoms of each slab alone, for up to three pairs of endings. The values are those of the pair with the highest work of separation less the cost of its two cuts, which is the potential's less what the bare slabs gain in DFT. Band edges are those of the unstrained bulk crystals in HSE06, plus any spin–orbit shift from r²SCAN in VASP, lined up by the atoms' potentials in each slab's middle, and followed to the interface along any field there.", "check_against_measurements": {"summary": "The valence offsets were compared with published measurements on 103 pairs, whatever face was measured, and the conduction offsets on 40, many of them derived from measured gaps. They were 0.91 and 0.93 eV off (root mean square). Half of the valence offsets were within 0.38 eV, but 19 missed by over 1 eV, and the worst by 3.9 eV. Sorted afterwards, those with a face that is said to be made neutral by a partly filled plane, or with a warning of a field, did no better than predicting no change, and those with a gap of over 6 eV were about 1.2 eV off. The work and the dipole are unchecked. About a fifth of the library was added after this comparison: most of its magnets, ordered alloys and semimetals, every crystal of over 24 atoms, and those with Pr, Nd or a noble gas.", "properties": {"valence offset": {"bar": "missed, with a mean error in a change of 0.92 eV, against a bar of 0.35 and 1.76 for predicting no change", "least_change_taken_as_resolved": "0.95 eV"}, "conduction offset": {"bar": "missed, with a mean error in a change of 0.70 eV, against a bar of 0.35 and 1.42 for predicting no change", "least_change_taken_as_resolved": "0.95 eV"}}}, "known_limit": "Our DFT code often warns that a k-mesh, which is shifted off Γ, lacks the crystal's symmetry. For 107 bulk crystals with that warning, the HSE06 gaps were within 0.1 eV of VASP's. Its effect on the slabs is untested.", "warnings": ["Nothing tests how far the two crystals would react in time, or whether this interface could be grown. Other faces, endings or oxygen contents can give very different values."], "caution": "Some of these results are doubtful; see the notes after them.", "substrate": {"formula": "Na2Se", "space_group": "Fm-3m", "lattice_lengths_A": [6.736, 6.736, 6.736], "face": "(110)", "cells_in_the_ending": 1, "outer_planes_before_relaxing": "Na₂Se, Na₂Se at 2.4 Å", "on_the_relaxed_bare_face": "each element's outermost atom lies at a depth of 0.0 Å for Se and 0.0 Å for Na", "hse06_gap_eV": 2.95, "r2scan_rvv10_gap_without_spin_orbit_coupling_eV": 2.66, "spin_orbit_coupling_included": true, "bare_ionisation_energy_eV": 5.27, "bare_electron_affinity_eV": 2.33}, "film": {"formula": "OsSi", "space_group": "P2_13", "lattice_lengths_A": [4.744, 4.744, 4.744], "face": "(110)", "cells_in_the_ending": 1, "outer_planes_before_relaxing": "Si, OsSi at 0.6 Å, Os₂ at 1.4 Å, OsSi at 2.3 Å", "on_the_relaxed_bare_face": "each element's outermost atom lies at a depth of 0.0 Å for Si and 0.6 Å for Os", "note": "The lattice lengths are the unstrained crystal's, and the bare levels the strained film's.", "hse06_gap_eV": 0.79, "r2scan_rvv10_gap_without_spin_orbit_coupling_eV": 0.62, "spin_orbit_coupling_included": true, "bare_ionisation_energy_eV": 5.47, "bare_electron_affinity_eV": 4.67}, "fit": "1 cell of OsSi(110) on 1 of Na₂Se(110), with [001] along [1-10], in 32.1 Å² and 80 atoms; the film is strained by +0.4% and +0.4% in the plane and −0.2% along its normal", "values": {"valence_offset_eV": 3.04, "conduction_offset_eV": 0.89, "work_of_separation_J_per_m2": 1.12, "shortest_distance_across_A": 2.39, "interface_dipole_eV": 3.23, "alignment": "a broken gap (type III), with the lower conduction edge in Na₂Se and the higher valence edge in OsSi"}, "standard_errors": {"valence_offset_eV": 0.2, "conduction_offset_eV": 0.2, "interface_dipole_eV": 0.2}, "definitions": {"valence_offset_eV": "The film's valence edge less the substrate's.", "conduction_offset_eV": "The film's conduction edge less the substrate's.", "work_of_separation_J_per_m2": "The energy to part the interface into two relaxed slabs, with the film still strained.", "shortest_distance_across_A": "The shortest distance between an atom of the substrate and one of the film.", "interface_dipole_eV": "How far joining raises the film's levels against the substrate's, from where a common vacuum level puts them.", "standard_errors": "Rough allowances for tied endings, a field in a slab, charge in r²SCAN's bands or a semimetal's gap on the k-mesh. They aren't statistical, and leave out the method's own error."}, "search": ["the learned potential PET-MAD, with D3's dispersion, relaxed 32 placings, and has a work of separation of 1.29 J/m² for this one", "Na₂Se ends, before relaxing and in one cell of its face, in Na₂Se, Na₂Se at 2.4 Å", "OsSi ends, before relaxing and in one cell of its face, in Si, OsSi at 0.6 Å, Os₂ at 1.4 Å, OsSi at 2.3 Å", "OsSi is chiral, and the search may have laid it in either hand"], "other_endings": [], "bonding": "shortest distance across 2.39 Å (Si–Se, the film's atom first); contacts within 1.17 times their covalent radii and 0.7 Å of both atoms' shortest: Si–Se 3.1 per nm² at 2.39 Å, Os–Se 3.1 per nm² at 2.86 Å, Si–Na 9.4 per nm² at 2.97–3.08 Å, Os–Na 12.5 per nm² at 2.97–3.42 Å", "structure": {"cell_A": [[4.763, 0.0, 0.0], [0.0, 6.736, 0.0], [0.0, 0.0, 56.0]], "symbols": "Na Na Se Na Na Se Na Na Se Na Na Se Na Na Se Na Na Se Na Na Se Na Na Se Si Os Si Os Os Os Si Si Si Os Si Os Os Os Si Si Si Os Si Os Os Os Si Si Si Os Si Os Os Os Si Si Si Os Si Os Os Os Si Si Si Os Si Os Os Os Si Si Si Os Si Os Os Os Si Si", "substrate_atoms": 24, "positions_from_the_learned_potential_A": [[0.0, 4.9, 7.44], [0.0, 1.82, 7.43], [2.39, 3.36, 7.44], [2.38, 1.7, 9.77], [2.38, 5.04, 9.76], [4.76, 0.0, 9.68], [0.0, 5.05, 12.13], [0.0, 1.68, 12.13], [2.38, 3.37, 12.13], [2.38, 1.68, 14.51], [2.38, 5.05, 14.51], [0.0, 0.0, 14.51], [0.0, 5.05, 16.89], [0.0, 1.68, 16.89], [2.38, 3.37, 16.89], [2.38, 1.68, 19.27], [2.38, 5.05, 19.27], [0.0, 0.0, 19.27], [0.03, 4.96, 21.49], [4.73, 1.69, 21.63], [2.36, 3.34, 21.69], [1.67, 2.38, 24.53], [2.64, 5.24, 23.72], [0.26, 0.01, 23.95], [1.44, 5.38, 48.57], [3.9, 6.1, 48.01], [0.48, 1.37, 47.93], [0.47, 3.64, 47.19], [2.8, 1.86, 47.23], [1.53, 6.23, 46.33], [2.94, 4.19, 46.63], [3.75, 0.22, 45.8], [1.38, 2.05, 45.34], [3.9, 2.87, 44.74], [0.56, 4.75, 44.72], [0.37, 0.34, 43.89], [2.74, 5.39, 43.89], [1.55, 2.86, 43.07], [2.92, 0.92, 43.07], [3.73, 3.71, 42.5], [1.35, 5.4, 41.98], [3.93, 6.24, 41.4], [0.54, 1.45, 41.39], [0.35, 3.71, 40.57], [2.73, 2.03, 40.56], [1.55, 6.23, 39.73], [2.92, 4.29, 39.73], [3.73, 0.34, 39.15], [1.35, 2.03, 38.63], [3.93, 2.87, 38.05], [0.54, 4.81, 38.04], [0.35, 0.34, 37.22], [2.73, 5.4, 37.21], [1.55, 2.86, 36.38], [2.92, 0.92, 36.38], [3.73, 3.71, 35.8], [1.35, 5.4, 35.28], [3.93, 6.24, 34.7], [0.54, 1.45, 34.7], [0.35, 3.71, 33.87], [2.73, 2.03, 33.86], [1.55, 6.23, 33.03], [2.92, 4.29, 33.03], [3.73, 0.34, 32.45], [1.35, 2.03, 31.93], [3.93, 2.87, 31.35], [0.54, 4.81, 31.35], [0.36, 0.36, 30.53], [2.75, 5.41, 30.54], [1.53, 2.88, 29.71], [2.94, 0.98, 29.69], [3.76, 3.71, 29.11], [1.38, 5.51, 28.62], [3.93, 6.27, 28.05], [0.57, 1.52, 27.85], [0.44, 3.85, 27.23], [2.84, 2.1, 27.25], [1.57, 6.28, 26.33], [2.92, 4.35, 26.56], [3.71, 0.42, 25.87]], "relaxed_positions_A": [[0.0, 4.9, 7.44], [0.0, 1.82, 7.43], [2.39, 3.36, 7.44], [2.38, 1.7, 9.77], [2.38, 5.04, 9.76], [4.76, 0.0, 9.68], [0.0, 5.05, 12.13], [0.0, 1.68, 12.13], [2.38, 3.37, 12.13], [2.38, 1.68, 14.51], [2.38, 5.05, 14.51], [0.0, 0.0, 14.51], [0.0, 5.05, 16.89], [0.0, 1.68, 16.89], [2.38, 3.37, 16.89], [2.38, 1.68, 19.27], [2.38, 5.05, 19.27], [0.0, 0.0, 19.27], [0.04, 4.98, 21.54], [4.71, 1.71, 21.68], [2.37, 3.37, 21.66], [1.5, 2.42, 24.64], [2.62, 5.26, 23.74], [0.27, 0.01, 23.93], [1.48, 5.29, 48.63], [3.94, 6.01, 48.06], [0.52, 1.27, 47.98], [0.51, 3.55, 47.25], [2.84, 1.77, 47.29], [1.57, 6.13, 46.39], [2.98, 4.1, 46.68], [3.79, 0.13, 45.86], [1.42, 1.96, 45.4], [3.95, 2.77, 44.79], [0.6, 4.66, 44.78], [0.41, 0.25, 43.94], [2.78, 5.29, 43.95], [1.59, 2.77, 43.13], [2.96, 0.83, 43.13], [3.77, 3.62, 42.55], [1.39, 5.3, 42.04], [3.97, 6.15, 41.46], [0.58, 1.35, 41.45], [0.39, 3.62, 40.63], [2.77, 1.93, 40.62], [1.59, 6.14, 39.78], [2.96, 4.2, 39.78], [3.77, 0.25, 39.21], [1.39, 1.94, 38.69], [3.97, 2.78, 38.11], [0.58, 4.72, 38.1], [0.39, 0.25, 37.28], [2.77, 5.3, 37.27], [1.59, 2.77, 36.43], [2.96, 0.83, 36.43], [3.77, 3.62, 35.86], [1.39, 5.3, 35.34], [3.97, 6.15, 34.76], [0.58, 1.35, 34.75], [0.39, 3.62, 33.93], [2.77, 1.93, 33.92], [1.59, 6.14, 33.09], [2.96, 4.2, 33.09], [3.77, 0.25, 32.51], [1.39, 1.94, 31.99], [3.97, 2.78, 31.41], [0.58, 4.72, 31.41], [0.4, 0.26, 30.6], [2.79, 5.31, 30.56], [1.56, 2.78, 29.74], [2.98, 0.9, 29.77], [3.78, 3.62, 29.14], [1.39, 5.51, 28.68], [3.96, 6.29, 28.08], [0.6, 1.51, 27.84], [0.48, 3.85, 27.29], [2.88, 2.11, 27.26], [1.62, 6.22, 26.4], [2.99, 4.34, 26.54], [3.71, 0.4, 25.88]], "largest_force_eV_per_A": 0.033}, "notes_on_the_results": {"warnings": ["Alone, the slab of OsSi has states deep in its gap, as a face that isn't fully reconstructed does. Its bare levels, the dipole and the work may therefore be far from a real surface's, and so may the line-up where the crystals hardly bond.", "In r²SCAN's narrower gaps the two crystals' bands overlap, so charge that passes between them may make the offsets too small.", "The joined cell has rearranged, moving an atom of Na in Na₂Se by 1.3 Å, and another search could end elsewhere."]}, "run_times": ["structure search with the learned potential PET-MAD and D3 (80 atoms): 156 s on 16 vCPUs (AMD EPYC).", "r²SCAN+rVV10 potentials and edges of a bulk crystal in our DFT code, 2 runs (3 to 8 atoms): 4 to 5 s each on 16 vCPUs (AMD EPYC).", "HSE06 band edges of a bulk crystal in our DFT code, 2 runs (3 to 8 atoms): 5 to 7 s each on 16 vCPUs (AMD EPYC).", "r²SCAN+rVV10 relaxation of a slab in our DFT code, 3 runs (24 to 80 atoms): 120 to 380 s each on 16 vCPUs (Intel Xeon).", "r²SCAN+rVV10 single point of a slab in our DFT code, 3 runs (24 to 80 atoms): 20 to 383 s each on 16 vCPUs (Intel Xeon)."]}